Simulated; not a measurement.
{"property": "binding of a point defect to a dislocation", "host": "Nb", "host_structure": "bcc", "dislocation": "1/2⟨111⟩ edge dislocation", "burgers_vector": "1/2⟨111⟩, 2.83 Å long", "line": "⟨112⟩", "glide_plane": "{110}", "defect": "Ga in place of Nb", "series": ["Substitutes for Nb, and its vacancy, at the 1/2⟨111⟩ edge dislocation in Nb, by defect", "Ga in place of Nb at the dislocations of Nb, by dislocation", "Substitutional Ga at the 1/2⟨111⟩ edge dislocation in bcc elements, by host"], "definition": "The defect's energy in the perfect crystal less that at its best place found at the core, each over the same cell without it, so that a positive value means attraction. The defect is defined by the atoms added and removed, and may take any shape.", "cell": "A periodic cell of 414 atoms, 8.0 Å long along the line, has two straight dislocations of opposite sign. Each lies 20 Å from the nearest other, and the cell was strained to cancel its mean normal stresses across the line, which leaves shear stresses of up to 0.2 GPa. One dislocation takes the defect.", "method": "Plane-wave PAW DFT in our DFT code, at 0 K, with no vibrations or spin–orbit coupling. Every run has a cutoff of 330 eV (the middle of its fade, and below the program's default for many elements) and Gaussian smearing of 0.25 eV. PBEsol relaxed the structures, at its own lattice. The values in r²SCAN and RPBE are single points on those, scaled to each one's own volume. Each supercell's energy follows our DFT code's search for lower electronic states, magnetic ones included. The reference is a perfect supercell of 216 atoms with the same length along the line. Forces are under 0.02 eV/Å, with the atoms over 11 Å across the line from the defect held, on a 1×1×2 k-mesh that is shifted by a quarter step. Half-shifted meshes of 2×2×8 and 3×3×8 in the two cells, run from the same moments with no new search, change PBEsol's binding by +0.07 eV, which is added to each method's value. They also decide between places within 0.08 eV.", "search": "At the core the learned potential PET-MAD made 47 relaxations, from unlike sites and from random leaps. DFT relaxed 6 structures: the lowest of those and some sites picked for their strain or bonding. The perfect crystal was searched likewise, with 1 in DFT.", "known_errors": "This kind of calculation narrowly missed its check against measurements. r²SCAN gave 9 of 13 bindings within a factor of 1.5 (median error 18%), while H in Al, N in Fe, O in Ta and Ag in Al were 36 to 70% too weak. Differences between like cases had 13 of 16 signs right, but a median error of 53%, where 50% was allowed. That covers only the hosts Al, Fe, Ni, Cu, Ag, Ta and W. In a test with embedded-atom potentials, this cell bound a vacancy 8% more strongly in W and 2% more strongly in Fe than a cell over twice as wide. In 5 DFT repeats, a line at least half as long again changed the binding by 0.015 eV (3%) on average. In 11 random cases, a search twice as wide and from another seed changed none by over 0.03 eV (3%). On nine bindings in Al, Cu, Mo and W, eight of them in smaller cells, r²SCAN in VASP differed by 0.012 eV (2%) on average, and by at most 0.035 eV (9%). On 27 in Al, Nb and Ta it differed by 0.029 eV (4%) on average, and most for Fe, whose moments differed too: by 0.12 eV (14%) in Ta, and by 0.23 eV in Nb, where our DFT code found no binding. In 58 tests of r²SCAN, PBEsol and RPBE on small cells, these settings gave forces within 0.5% of those at 600 eV with the default cores.", "binding_energy_eV": {"PBEsol": 0.42, "r²SCAN": 0.43, "RPBE": 0.4}, "agreement": "All find attraction. They span 0.03 eV, or 7% of their mean size.", "by_place": {"about": "PBEsol's binding at each unlike place that it relaxed, on the relaxations' mesh, plus the finer meshes' change of the best place's binding. So the other rows can be 0.1 eV off.", "columns": ["x from the core's middle (Å)", "y", "the clean site's volume (% over the crystal's)", "nearest atoms", "binding (eV)"], "rows": [[-0.1, -0.8, -3.1, "12 Nb at 2.59–3.14 Å", 0.42], [0.8, -0.8, -3.5, "12 Nb at 2.59–3.17 Å", 0.4], [-1.0, -0.8, -3.5, "12 Nb at 2.59–3.19 Å", 0.39], [-1.9, -0.7, -3.3, "11 Nb at 2.59–3.07 Å", 0.32], [13.4, 0.0, 0.1, "14 Nb at 2.84–3.27 Å", -0.03, "between the dislocations"], [0.4, 1.9, 12.2, "12 Nb at 2.75–3.40 Å", -0.15]]}, "structures_in_PBEsol": {"about": "Of the main states. Atoms are given in Å from the guest, with z along the line, and at the core y normal to {110}. The crystal's nearest neighbours are 2.83 Å apart. A Löwdin charge depends on its basis, and suits only a comparison of the two places.", "clean_core": {"atoms_unlike_the_crystal's_by_common_neighbour_analysis_in_8.02_ang_of_line": {"other": 13}}, "at_the_core": {"ang_from_the_core's_middle": 0.8, "side": "the extra half-plane's (compressed)", "clean_site's_Voronoi_volume_percent_over_the_crystal's": -3.1, "nearest_atoms": "12 Nb at 2.59–3.14 Å", "ang_off_its_site": 0.13, "host_atoms_that_moved_over_0.3_bonds": 0, "Lowdin_charge_e": -0.78, "moment_added_to_the_cell_muB": 0.0, "atoms": ["Ga 0.00 0.00 0.00", "Nb -2.57 0.30 -0.11", "Nb 2.57 0.28 0.13", "Nb 0.90 -2.25 -1.33", "Nb -0.91 -2.24 1.35", "Nb -0.85 0.11 -2.76", "Nb 0.86 0.11 2.75", "Nb 0.53 2.51 1.35", "Nb -0.56 2.51 -1.34", "Nb 1.67 0.18 -2.46", "Nb -1.66 0.20 2.48", "Nb -1.81 -2.18 -1.31", "Nb 1.81 -2.20 1.33", "Nb 2.75 2.69 -1.27", "Nb -2.77 2.71 1.29"]}, "in_the_perfect_crystal": {"nearest_atoms": "14 Nb at 2.84–3.24 Å", "ang_off_its_site": 0.0, "host_atoms_that_moved_over_0.3_bonds": 0, "Lowdin_charge_e": -0.81, "moment_added_to_the_cell_muB": 0.0, "atoms": ["Ga 0.00 0.00 0.00", "Nb -0.95 2.32 1.34", "Nb 0.95 -2.32 -1.34", "Nb -2.84 0.00 -0.01", "Nb 2.84 0.00 0.01", "Nb -0.95 -2.33 1.34", "Nb 0.95 2.33 -1.34", "Nb -0.94 0.00 -2.70", "Nb 0.94 0.00 2.70", "Nb -1.87 0.00 2.61", "Nb 1.87 0.00 -2.61", "Nb -1.87 -2.28 -1.33", "Nb 1.87 2.28 1.33", "Nb -1.87 2.29 -1.33", "Nb 1.87 -2.29 1.33"]}}, "run_times": ["PBEsol relaxation of the host alone in the dipole's cell, with a search for lower electronic states, in our DFT code (414 atoms): 116 s on one H200.", "a search of a defect's sites and shapes, with the learned potential PET-MAD, 2 runs (216 to 414 atoms): 73 to 138 s each on 16 vCPUs (AMD EPYC).", "PBEsol relaxation of the defect in the dipole's cell, with a search for lower electronic states, in our DFT code, 6 runs (414 atoms): 81 to 96 s each on one H100.", "PBEsol single point of the host alone in the dipole's cell, on a finer mesh, in our DFT code (414 atoms): 38 s on one H200.", "PBEsol single point of the defect in the dipole's cell, on a finer mesh, in our DFT code, 3 runs (414 atoms): 35 to 39 s each on one H100.", "r²SCAN single point of the defect in the dipole's cell, with a search for lower electronic states, in our DFT code (414 atoms): 134 s on one H100.", "r²SCAN single point of the host alone in the dipole's cell, with a search for lower electronic states, in our DFT code (414 atoms): 129 s on one H200.", "RPBE single point of the defect in the dipole's cell, with a search for lower electronic states, in our DFT code (414 atoms): 71 s on one H100.", "RPBE single point of the host alone in the dipole's cell, with a search for lower electronic states, in our DFT code (414 atoms): 71 s on one H200.", "PBEsol relaxation of the host alone in the perfect supercell, with a search for lower electronic states, in our DFT code (216 atoms): 700 s on 16 vCPUs (AMD EPYC).", "PBEsol relaxation of the defect in the perfect supercell, with a search for lower electronic states, in our DFT code (216 atoms): 27 s on one H100.", "PBEsol single point of the host alone in the perfect supercell, on a finer mesh, in our DFT code (216 atoms): 21 s on one H100.", "PBEsol single point of the defect in the perfect supercell, on a finer mesh, in our DFT code (216 atoms): 22 s on one H100.", "r²SCAN single point of the defect in the perfect supercell, with a search for lower electronic states, in our DFT code (216 atoms): 41 s on one H100.", "r²SCAN single point of the host alone in the perfect supercell, with a search for lower electronic states, in our DFT code (216 atoms): 1,502 s on 16 vCPUs (AMD EPYC).", "RPBE single point of the defect in the perfect supercell, with a search for lower electronic states, in our DFT code (216 atoms): 26 s on one H100.", "RPBE single point of the host alone in the perfect supercell, with a search for lower electronic states, in our DFT code (216 atoms): 779 s on 16 vCPUs (AMD EPYC)."]}